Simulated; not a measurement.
{"reaction": "Ti(N(CH3)2)3Cp + HI → Ti(N(CH3)2)3I + CpH", "what": "Protolysis in the gas: the I of HI takes the place of Cp on Ti, and that leaves with its H.", "abbreviations": {"CpH": "cyclopentadiene, C5H6", "Cp": "cyclopentadienyl, C5H5"}, "about": "One reaction of two uncharged molecules in the gas. The first is a precursor for atomic layer or chemical vapour deposition, a fragment of one or the product of its earlier exchanges, and the other a co-reactant, etchant, by-product or radical that it may meet. Such reactions run where doses overlap, and are only analogues of those on a surface. The reaction was listed by rule, so the same pair may react faster in another way, and its molecules may never have been made. Each is taken as a monomer, though some, such as BH3 and many of Al's, dimerise. Formulas show which atoms are joined, and no multiple bonds.", "method": {"program": "PySCF 2.15.1, in Gaussian basis sets with density fitting. Elements beyond Kr have scalar-relativistic core potentials, and lighter ones no relativity.", "search": "The learned potential OrbMol-v2 searched each molecule's shapes, conformers and spins. It sought the path from random guesses with the bonds half made, and by drawing the free molecules together, and followed each saddle down on both sides. Isomers of one complex are taken to interconvert freely.", "structures": "The lowest few forms of each molecule and the lowest path's saddles were relaxed in ωB97X-D3(BJ), in def2-TZVP with def2-SVP on C and H. So were that path's intermediates, and the reactants' complex and the deepest one where the potential binds them by over 34 kJ/mol, in one whole spin. That functional also gave the harmonic vibrations (by finite differences), the dipoles, the Mayer bond orders and the Hirshfeld charges, whose free atoms are spherical, spin-restricted Hartree–Fock ones.", "energies": "Single points on those structures in def2-TZVPD, with no counterpoise correction. ωB97M-V is the main method, and each molecule has the spin that is lowest in it. Open shells are unrestricted, and so is a singlet saddle, pair's complex or molecule with a partly filled d shell, where ωB97X-D3(BJ) finds that lower. Those states were tested for stability only in that functional, from which the others start. The d⁰ molecules of Cr, Ru and Os were tested too, unless a doubt says otherwise, but are taken as open shells only where all four functionals prefer that by 8 kJ/mol or more, since exact exchange favours it. Other singlet molecules are restricted and untested. r²SCAN has no exact exchange, and usually puts barriers too low. Spin–orbit coupling is left out, but for the levels of free O, OH and halogen atoms, which are from separate first-order PBE0 runs in our DFT code.", "thermal_terms": "Ideal gases at 1 bar, of rigid rotors with unscaled harmonic vibrations, each in one conformer. The entropy of modes under about 100 cm⁻¹ is damped by Grimme's formula. All the methods share these terms.", "rates": "Transition-state theory from the free reactants over each saddle, with Eckart's tunnelling. That is in series with their meeting, as hard spheres 5 Å across, and with the products' parting, by detailed balance with such a meeting (or for a single product, with its falling apart at kT/h). They're forward rates, in the limit of high pressure, with any complex in a steady state. An error of 10 kJ/mol changes one eightfold at 300 °C. The shared entropies' error can be tenfold too, and isn't in the spread."}, "known_errors": ["Against measurements on small molecules, ωB97M-V missed three of our five marks. Its reaction enthalpies are off by 7 kJ/mol on average (8%) in 27 cases with no transition metal, which passed, and by 20 (24%) in 14 with one, which missed. Its 16 rates of abstraction are off threefold on average, which passed. Its 12 other rates are off twentyfold, and their changes between like cases by 106%, which missed. The worst are its only two of transition metals: Ti(NMe2)4 with NH3 is ten million times too slow, for no known reason, and Fe(CO)4 with H2, which changes spin, 20,000 times too fast. Its 20 activation energies are off by 7 kJ/mol (42%), which missed. In that order CCSD(T), which lacks that Ti case, is off by 6%, 16%, elevenfold, eightfold and 21%. Four more cases have no calculated rate. Nearly all the rates are of silanes and germanes, and none is of Mo, W, Ru, Rh or Ir, nor of an exchange between centres, a silylation, an addition to an oxo or a transfer of O.", "In 47 random cases with a rate, most of them small, a separate search from other random starts gave one over ten times higher in 1 (2%), by 300,000 times, and over ten times lower in 2.", "DFT refines only the potential's lowest saddle for a stage, unless that fails. "], "molecules": {"Ti(N(CH3)2)3Cp": {"spin": "singlet", "reacting_bonds": ["Ti–C 2.39 Å, order 0.39; summed over that group's 5 donor atoms, 1.74"], "dipole_D": 0.39, "symmetry_number": 1}, "HI": {"spin": "singlet", "reacting_bonds": ["H–I 1.61 Å, order 0.99"], "dipole_D": 0.51, "symmetry_number": 1}, "Ti(N(CH3)2)3I": {"spin": "singlet", "reacting_bonds": ["Ti–I 2.63 Å, order 0.97"], "dipole_D": 4.32, "symmetry_number": 3}, "CpH": {"spin": "singlet", "reacting_bonds": ["H–C 1.11 Å, order 0.92"], "dipole_D": 0.49, "symmetry_number": 2}}, "reaction_enthalpy_at_298_K_kJ_mol": {"ωB97M-V": -46.2, "PW6B95-D3(BJ)": -44.0, "PBE0-D3(BJ)": -55.0, "r²SCAN-D4": -52.9, "range": "11.0 kJ/mol, 22% of their mean size", "signs": "agree"}, "of_which_zero_point_kJ_mol": 9.2, "reaction_entropy_at_298_K_J_mol_K": 34.1, "ωB97M-V_reaction_free_energy_at_1_bar_kJ_mol": {"100 °C": -58.8, "200 °C": -61.7, "300 °C": -64.3, "400 °C": -66.8}, "paths": [{"whole_spin": "singlet", "tries": 348, "path": "The lowest found. A lower one may exist.", "another_search": "Those tries were in two searches, of which the other found no path.", "stages": [{"saddle_between": "the reactants' complex and the products' complex, by descents in DFT", "imaginary_mode_cm-1": "52i", "enthalpy_over_the_free_reactants_at_298_K_kJ_mol": {"ωB97M-V": 100.5, "PW6B95-D3(BJ)": 92.5, "PBE0-D3(BJ)": 82.0, "r²SCAN-D4": 73.8, "range": "26.7 kJ/mol, 31% of their mean size", "signs": "agree"}, "of_which_zero_point_kJ_mol": 12.7, "entropy_at_298_K_J_mol_K": -152.5, "parting": ["Ti–C 2.47 Å, order 0.27; summed over that group's 5 donor atoms, 1.08", "H–I 2.47 Å, order 0.20"], "forming": ["Ti–I 5.46 Å, order 0.02", "H–C 1.15 Å, order 0.74"], "charge_on_the_first_reactants_atoms_e": 0.61, "structure_Å": "Ti 0.00 0.00 0.00; C -1.52 -0.05 2.47; H -2.46 0.49 2.65; H -1.77 -1.02 2.01; H -1.05 -0.24 3.45; N -0.64 0.73 1.60; C -0.38 2.05 2.14; H -1.32 2.61 2.28; H 0.12 1.99 3.13; H 0.26 2.63 1.46; C -2.88 -0.38 -0.67; H -3.50 0.23 -1.35; H -3.27 -1.41 -0.69; H -3.01 0.03 0.34; N -1.48 -0.34 -1.07; C -1.31 -0.81 -2.45; H -0.32 -0.53 -2.84; H -2.06 -0.33 -3.10; H -1.41 -1.91 -2.53; C 2.16 1.95 -0.33; H 2.44 1.48 0.62; H 2.98 1.80 -1.05; H 2.08 3.04 -0.14; N 0.89 1.43 -0.82; C 0.45 2.15 -2.01; H 1.17 2.04 -2.84; H 0.36 3.23 -1.79; H -0.53 1.79 -2.34; C 1.97 -1.28 1.21; H 2.51 -0.82 2.04; C 0.72 -2.03 1.34; H 0.24 -2.26 2.30; C 0.31 -2.45 0.11; H -0.53 -3.10 -0.15; C 1.34 -2.04 -0.89; H 1.00 -1.59 -1.84; C 2.33 -1.27 -0.11; H 3.21 -0.78 -0.54; I 0.49 -4.69 -2.76; H 1.67 -3.04 -1.35"}], "lowest_complexes_found": [{"what": "the products' complex", "enthalpy_over_the_free_reactants_at_298_K_kJ_mol": {"ωB97M-V": -64.5, "PW6B95-D3(BJ)": -63.0, "PBE0-D3(BJ)": -73.0, "r²SCAN-D4": -68.2, "range": "10.0 kJ/mol, 15% of their mean size", "signs": "agree"}, "entropy_at_298_K_J_mol_K": -113.7, "parting": ["Ti–C 4.40 Å, order 0.00", "H–I 3.42 Å, order 0.00"], "forming": ["Ti–I 2.63 Å, order 0.96", "H–C 1.11 Å, order 0.91"], "charge_on_the_first_reactants_atoms_e": 0.18}]}], "rates": {"°C": [100, 200, 300, 400], "log10_rate_constant_cm3_per_molecule_and_s": {"ωB97M-V": [-28.5, -25.5, -23.5, -22.0], "PW6B95-D3(BJ)": [-27.4, -24.6, -22.7, -21.4], "PBE0-D3(BJ)": [-25.9, -23.4, -21.8, -20.6], "r²SCAN-D4": [-24.8, -22.5, -21.0, -20.0], "range": [3.7, 3.0, 2.5, 2.0]}, "ωB97M-V_log10_chance_per_collision": [-18.9, -15.9, -13.9, -12.6], "ωB97M-V_limited_at_300_°C_by": "a saddle", "ωB97M-V_tunnelling_factor_at_the_highest_saddle": [1.0, 1.0, 1.0, 1.0]}, "doubts": ["Some of these results are doubtful; see the notes after them."], "notes_on_the_results": {"doubts": ["Only one of the two searches found the lowest saddle, and it found no other near it. So this pair's saddles are easily missed, and a far lower one may exist."]}, "run_times": ["search over shapes, conformers and spins, with the learned potential OrbMol-v2, 2 runs (29 to 38 atoms): 196 to 296 s each on 16 vCPUs (AMD EPYC).", "ωB97X-D3(BJ) relaxations and vibrations, and single points in four functionals, in PySCF, 2 runs (29 to 38 atoms): 3,451 to 7,321 s each on 16 vCPUs (AMD EPYC).", "search over shapes, conformers and spins, with the learned potential OrbMol-v2, 2 runs (2 to 11 atoms): 7 to 20 s each on 4 vCPUs (AMD EPYC, Intel Xeon).", "ωB97X-D3(BJ) relaxations and vibrations, and single points in four functionals, in PySCF, 2 runs (2 to 11 atoms): 11 to 154 s each on 4 vCPUs (AMD EPYC).", "search for a reaction's path, with the learned potential OrbMol-v2, 2 runs (40 atoms): 3,981 to 4,205 s each on 16 vCPUs (AMD EPYC, Intel Xeon).", "ωB97X-D3(BJ) saddle search and vibrations, and single points in four functionals, in PySCF, 2 runs (40 atoms): 25,428 to 43,163 s each on 32 vCPUs (AMD EPYC, Intel Xeon).", "ωB97X-D3(BJ) relaxation of a complex, its vibrations, and single points in four functionals, in PySCF (40 atoms): 9,785 s on 32 vCPUs (AMD EPYC)."]}